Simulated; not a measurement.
{"material": "V3PN", "structure_type": "space group Cmcm", "space_group": "Cmcm (63)", "method": "Plane-wave PAW DFT, on a perfect, fully ordered crystal. r²SCAN, PBEsol and RPBE each relaxed it at 0 K within its space group, and searched its primitive cell for a lower electronic or magnetic state. Each keeps its own lattice. The main method is r²SCAN, whose lattice and moments any further method takes, with no such search. Spin–orbit coupling is left out unless it's named. The values are thermal means at 295 K over the interpolated bands' Fermi surface, of both spins. ρλ is the resistivity times the mean free path if every state has the same path, and at equal specularity and reflection a lower one usually means that walls and grain boundaries cost less. Its mean is that of the mean conductivity. The ballistic conductance is per area of the named plane. Sheets are counted in the double-zone scheme where the space group sticks bands together. A separate HSE06 run did search for a lower state, and the doubts give its result. These values have no lab check of their own.", "conventional_cell_by_method": {"r²SCAN": {"a_A": 3.0991, "b_A": 9.656, "c_A": 7.3368}, "PBEsol": {"a_A": 3.0738, "b_A": 9.5984, "c_A": 7.3176}, "RPBE": {"a_A": 3.1264, "b_A": 9.8152, "c_A": 7.4055}}, "primitive_cell_in_r²SCAN": {"vectors_A": [[1.5495, -4.828, 0.0], [1.5495, 4.828, 0.0], [0.0, 0.0, 7.3368]], "fractional_sites": [["V", 0.9342, 0.0658, 0.25], ["V", 0.0658, 0.9342, 0.75], ["V", 0.6346, 0.3654, 0.0511], ["V", 0.3654, 0.6346, 0.5511], ["V", 0.6346, 0.3654, 0.4489], ["V", 0.3654, 0.6346, 0.9489], ["P", 0.2524, 0.7476, 0.25], ["P", 0.7476, 0.2524, 0.75], ["N", 0.0, 0.0, 0.0], ["N", 0.0, 0.0, 0.5]]}, "doubts": ["Some of these results are doubtful; see the notes after them."], "by_method": {"r²SCAN": {"rho_lambda_1e-16_ohm_m2": {"along a": 9.88, "along b": 17.4, "along c": 9.85, "mean": 11.5}, "ballistic_conductance_1e15_S_m2": {"(001)": 0.703, "(100)": 0.717, "(010)": 0.512, "(110)": 0.694, "(101)": 0.724, "(011)": 0.645, "(111)": 0.705, "mean over all planes": 0.65}, "area_of_both_spins_per_A2": 26.5, "mean_speed_1e5_m_s": 3.15, "states_per_eV_and_atom": 0.632}, "PBEsol": {"rho_lambda_1e-16_ohm_m2": {"along a": 8.98, "along b": 16.3, "along c": 8.48, "mean": 10.3}, "ballistic_conductance_1e15_S_m2": {"(001)": 0.79, "(100)": 0.771, "(010)": 0.548, "(110)": 0.752, "(101)": 0.798, "(011)": 0.722, "(111)": 0.781, "mean over all planes": 0.726}, "area_of_both_spins_per_A2": 29.6, "mean_speed_1e5_m_s": 2.88, "states_per_eV_and_atom": 0.769}, "RPBE": {"rho_lambda_1e-16_ohm_m2": {"along a": 8.95, "along b": 17.6, "along c": 8.65, "mean": 10.6}, "ballistic_conductance_1e15_S_m2": {"(001)": 0.773, "(100)": 0.769, "(010)": 0.517, "(110)": 0.748, "(101)": 0.792, "(011)": 0.703, "(111)": 0.774, "mean over all planes": 0.711}, "area_of_both_spins_per_A2": 29.0, "mean_speed_1e5_m_s": 2.78, "states_per_eV_and_atom": 0.811}, "r²SCAN with spin–orbit coupling": {"rho_lambda_1e-16_ohm_m2": {"along a": 9.88, "along b": 17.5, "along c": 9.93, "mean": 11.6}, "ballistic_conductance_1e15_S_m2": {"(001)": 0.699, "(100)": 0.716, "(010)": 0.509, "(110)": 0.693, "(101)": 0.722, "(011)": 0.642, "(111)": 0.703, "mean over all planes": 0.648}, "area_of_both_spins_per_A2": 26.4, "mean_speed_1e5_m_s": 3.13, "states_per_eV_and_atom": 0.633}, "LAK": {"rho_lambda_1e-16_ohm_m2": {"along a": 10.0, "along b": 18.2, "along c": 10.6, "mean": 12.0}, "ballistic_conductance_1e15_S_m2": {"(001)": 0.664, "(100)": 0.703, "(010)": 0.491, "(110)": 0.68, "(101)": 0.702, "(011)": 0.61, "(111)": 0.683, "mean over all planes": 0.623}, "area_of_both_spins_per_A2": 25.4, "mean_speed_1e5_m_s": 3.25, "states_per_eV_and_atom": 0.586}, "TASK": {"rho_lambda_1e-16_ohm_m2": {"along a": 9.89, "along b": 17.4, "along c": 9.92, "mean": 11.6}, "ballistic_conductance_1e15_S_m2": {"(001)": 0.701, "(100)": 0.718, "(010)": 0.514, "(110)": 0.695, "(101)": 0.723, "(011)": 0.643, "(111)": 0.704, "mean over all planes": 0.649}, "area_of_both_spins_per_A2": 26.5, "mean_speed_1e5_m_s": 3.3, "states_per_eV_and_atom": 0.604}, "HSE06": {"rho_lambda_1e-16_ohm_m2": {"along a": 10.8, "along b": 20.1, "along c": 14.4, "mean": 14.1}, "ballistic_conductance_1e15_S_m2": {"(001)": 0.52, "(100)": 0.644, "(010)": 0.429, "(110)": 0.622, "(101)": 0.62, "(011)": 0.499, "(111)": 0.604, "mean over all planes": 0.531}, "area_of_both_spins_per_A2": 21.6, "mean_speed_1e5_m_s": 4.28, "states_per_eV_and_atom": 0.371}}, "mean_rho_lambda": {"range_across_methods_as_percent_of_their_mean": 33.0, "over_copper's_in_the_same_functional": {"r²SCAN": 1.75, "PBEsol": 1.58, "RPBE": 1.52, "r²SCAN with spin–orbit coupling": 1.76, "LAK": 1.83, "TASK": 1.76, "HSE06": 2.15}}, "sheets_in_r²SCAN_at_0_K_with_at_least_1_percent_of_the_area": [{"copies": 1, "form": "open", "percent_of_the_area": 61.0, "mean_speed_1e5_m_s": 3.03}, {"copies": 1, "form": "open", "percent_of_the_area": 28.0, "mean_speed_1e5_m_s": 3.45}, {"copies": 1, "form": "closed, around electrons", "percent_of_the_area": 3.8, "mean_speed_1e5_m_s": 3.94}, {"copies": 4, "form": "closed, around holes", "percent_of_the_area": 7.3, "mean_speed_1e5_m_s": 2.62}], "percent_of_the_projected_states_within_0.1_eV_of_the_Fermi_level_in_r²SCAN": {"V s": 1, "V p": 1, "V d": 90, "P p": 3, "P d": 1, "N p": 2}, "notes_on_the_results": {"doubts": ["In RPBE the program warned that its phonons hadn't converged with their meshes.", "In HSE06 the program warned of a possible lower state, with a gap or unpaired spins, though true metals can get that warning too. A search of the primitive cell found one 43 meV an atom lower, with opposed moments of up to 1.38 µB. All other HSE06 values here are of the higher state. In HSE06 the lower one's mean ρλ is 31.8e-16 Ω m², or 2.25 times the higher one's. Hybrids tend to overstate metals' magnetism, and no finer mesh was tried, so the real crystal may have no such state."]}, "run_times": ["relaxation of the crystal, with no result as it ran out of memory: 368 s on 32 vCPUs (Intel Xeon).", "r²SCAN relaxation of the crystal, with a search for lower electronic states, in the DFT code (10 atoms): 43 s on one H100.", "PBEsol relaxation of the crystal, with a search for lower electronic states, in the DFT code (10 atoms): 191 s on 32 vCPUs (AMD EPYC 9755).", "RPBE relaxation of the crystal, with a search for lower electronic states, in the DFT code (10 atoms): 166 s on 32 vCPUs (AMD EPYC).", "r²SCAN Fermi surface, in the DFT code (10 atoms): 36 s on 16 vCPUs (AMD EPYC).", "PBEsol Fermi surface, in the DFT code (10 atoms): 17 s on 16 vCPUs (AMD EPYC).", "RPBE Fermi surface, in the DFT code (10 atoms): 46 s on 16 vCPUs (Intel Xeon Platinum 8488C).", "r²SCAN with spin–orbit coupling Fermi surface, in the DFT code (10 atoms): 145 s on 16 vCPUs (Intel Xeon).", "LAK Fermi surface, in the DFT code (10 atoms): 40 s on 16 vCPUs (Intel Xeon).", "TASK Fermi surface, in the DFT code (10 atoms): 106 s on 16 vCPUs (Intel Xeon).", "HSE06 Fermi surface, in the DFT code (10 atoms): 476 s on 16 vCPUs (AMD EPYC 9755).", "Fermi surface in the DFT code, with no result as it passed its time limit: 7,204 s on 16 vCPUs (Intel Xeon).", "HSE06 Fermi surface after a search for lower electronic states, in the DFT code (10 atoms): 211 s on one H100."]}